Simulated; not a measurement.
{"reaction": "VCl4 + SiF2 → V(SiClF2)Cl3", "what": "Insertion in the gas: SiF2 inserts into the V–Cl bond.", "about": "One reaction of two uncharged molecules in the gas. The first is a precursor for atomic layer or chemical vapour deposition, a fragment of one or the product of its earlier exchanges, and the other a co-reactant, etchant, by-product or radical that it may meet. Such reactions run where doses overlap, and are only analogues of those on a surface. The reaction was listed by rule, so the same pair may react faster in another way, and its molecules may never have been made. Each is taken as a monomer, though some, such as BH3 and many of Al's, dimerise. Formulas show which atoms are joined, and no multiple bonds.", "method": {"program": "PySCF 2.15.1, in Gaussian basis sets with density fitting. Elements beyond Kr have scalar-relativistic core potentials, and lighter ones no relativity.", "search": "The learned potential OrbMol-v2 searched each molecule's shapes, conformers and spins. It sought the path from random guesses with the bonds half made, and by drawing the free molecules together, and followed each saddle down on both sides. Isomers of one complex are taken to interconvert freely.", "structures": "The lowest few forms of each molecule and the lowest path's saddles were relaxed in ωB97X-D3(BJ), in def2-TZVP with def2-SVP on C and H. So were that path's intermediates, and the reactants' complex and the deepest one where the potential binds them by over 34 kJ/mol, in one whole spin. That functional also gave the harmonic vibrations (by finite differences), the dipoles, the Mayer bond orders and the Hirshfeld charges, whose free atoms are spherical, spin-restricted Hartree–Fock ones.", "energies": "Single points on those structures in def2-TZVPD, with no counterpoise correction. ωB97M-V is the main method, and each molecule has the spin that is lowest in it. Open shells are unrestricted, and so is a singlet saddle, pair's complex or molecule with a partly filled d shell, where ωB97X-D3(BJ) finds that lower. Those states were tested for stability only in that functional, from which the others start. The d⁰ molecules of Cr, Ru and Os were tested too, unless a doubt says otherwise, but are taken as open shells only where all four functionals prefer that by 8 kJ/mol or more, since exact exchange favours it. Other singlet molecules are restricted and untested. r²SCAN has no exact exchange, and usually puts barriers too low. Spin–orbit coupling is left out, but for the levels of free O, OH and halogen atoms, which are from separate first-order PBE0 runs in our DFT code.", "CCSD(T)": "On restricted Hartree–Fock orbitals with a frozen core, in def2-TZVPP, plus MP2's change on going to def2-QZVPP. It isn't extrapolated to a complete basis. Transition metals' outer s and p shells, and the d shells of Ga to Br and In to I, are correlated in these valence bases with no counterpoise correction, which overbinds their saddles and complexes (by up to 26 kJ/mol, or 39%, in a few tests in MP2).", "thermal_terms": "Ideal gases at 1 bar, of rigid rotors with unscaled harmonic vibrations, each in one conformer. The entropy of modes under about 100 cm⁻¹ is damped by Grimme's formula. All the methods share these terms.", "rates": "Transition-state theory from the free reactants over each saddle, with Eckart's tunnelling. That is in series with their meeting, as hard spheres 5 Å across, and with the products' parting, by detailed balance with such a meeting (or for a single product, with its falling apart at kT/h). They're forward rates, in the limit of high pressure, with any complex in a steady state. An error of 10 kJ/mol changes one eightfold at 300 °C. The shared entropies' error can be tenfold too, and isn't in the spread."}, "known_errors": ["Against measurements on small molecules, ωB97M-V missed three of our five marks. Its reaction enthalpies are off by 7 kJ/mol on average (8%) in 27 cases with no transition metal, which passed, and by 20 (24%) in 14 with one, which missed. Its 16 rates of abstraction are off threefold on average, which passed. Its 12 other rates are off twentyfold, and their changes between like cases by 106%, which missed. The worst are its only two of transition metals: Ti(NMe2)4 with NH3 is ten million times too slow, for no known reason, and Fe(CO)4 with H2, which changes spin, 20,000 times too fast. Its 20 activation energies are off by 7 kJ/mol (42%), which missed. In that order CCSD(T), which lacks that Ti case, is off by 6%, 16%, elevenfold, eightfold and 21%. Four more cases have no calculated rate. Nearly all the rates are of silanes and germanes, and none is of Mo, W, Ru, Rh or Ir, nor of an exchange between centres, a silylation, an addition to an oxo or a transfer of O.", "In 47 random cases with a rate, most of them small, a separate search from other random starts gave one over ten times higher in 1 (2%), by 300,000 times, and over ten times lower in 2.", "DFT refines only the potential's lowest saddle for a stage, unless that fails. "], "molecules": {"VCl4": {"spin": "doublet", "reacting_bonds": ["V–Cl 2.12 Å, order 1.20"], "charges_e": ["V +0.34"], "dipole_D": 0.0, "symmetry_number": 12}, "SiF2": {"spin": "singlet", "dipole_D": 1.09, "symmetry_number": 2}, "V(SiClF2)Cl3": {"spin": "doublet", "reacting_bonds": ["V–Si 2.41 Å, order 0.92", "Si–Cl 2.02 Å, order 1.23"], "charges_e": ["V +0.28", "Si +0.38"], "dipole_D": 2.17, "symmetry_number": 1}}, "the_parted_bond_in_the_product": "V–Cl 3.67 Å, order 0.05", "reaction_enthalpy_at_298_K_kJ_mol": {"ωB97M-V": -119.3, "PW6B95-D3(BJ)": -116.4, "PBE0-D3(BJ)": -127.9, "r²SCAN-D4": -121.0, "CCSD(T)": -118.0, "range": "11.5 kJ/mol, 10% of their mean size", "signs": "agree"}, "of_which_zero_point_kJ_mol": 6.5, "reaction_entropy_at_298_K_J_mol_K": -148.6, "ωB97M-V_reaction_free_energy_at_1_bar_kJ_mol": {"100 °C": -62.7, "200 °C": -46.3, "300 °C": -29.9, "400 °C": -13.5}, "paths": [{"whole_spin": "doublet", "tries": 240, "path": "The lowest found. A lower one may exist.", "stages": [{"saddle_between": "the reactants' complex and the product, by descents in DFT", "imaginary_mode_cm-1": "47i", "enthalpy_over_the_free_reactants_at_298_K_kJ_mol": {"ωB97M-V": -2.5, "PW6B95-D3(BJ)": -7.3, "PBE0-D3(BJ)": -8.6, "r²SCAN-D4": -6.1, "CCSD(T)": 0.3, "range": "8.9 kJ/mol, of values near zero", "signs": "too near zero to tell"}, "of_which_zero_point_kJ_mol": 1.6, "entropy_at_298_K_J_mol_K": -139.2, "parting": ["V–Cl 2.14 Å, order 1.11"], "forming": ["V–Si 3.52 Å, order 0.10", "Si–Cl 3.04 Å, order 0.11"], "charge_on_the_first_reactants_atoms_e": 0.09, "spin_on_them": 1.0, "structure_Å": "V 0.00 0.00 0.00; Cl 1.92 0.07 -0.89; Cl -0.86 1.90 -0.34; Cl -1.21 -1.46 -1.00; Cl -0.10 -0.34 2.08; F -0.36 -4.34 0.59; Si 0.85 -3.41 0.08; F 1.05 -3.98 -1.42"}]}], "rates": {"°C": [100, 200, 300, 400], "log10_rate_constant_cm3_per_molecule_and_s": {"ωB97M-V": [-13.5, -13.6, -13.6, -13.6], "PW6B95-D3(BJ)": [-12.8, -13.0, -13.1, -13.2], "PBE0-D3(BJ)": [-12.7, -12.9, -13.0, -13.1], "r²SCAN-D4": [-13.0, -13.2, -13.3, -13.3], "CCSD(T)": [-13.9, -13.9, -13.8, -13.8], "range": [1.2, 1.0, 0.8, 0.7]}, "ωB97M-V_log10_chance_per_collision": [-4.0, -4.1, -4.2, -4.2], "ωB97M-V_limited_at_300_°C_by": "a saddle", "ωB97M-V_tunnelling_factor_at_the_highest_saddle": [1.0, 1.0, 1.0, 1.0]}, "doubts": ["A single product has to lose its energy in collisions, so at a reactor's low pressure the rate can be far lower, or the product may fall apart in another way.", "Some of these results are doubtful; see the notes after them."], "notes_on_the_results": {"doubts": ["Its highest saddle lies below the free reactants in electronic energy, where transition-state theory overstates the rate. No barrier was sought on the way into the complex before it."]}, "run_times": ["search over shapes, conformers and spins, with the learned potential OrbMol-v2, 3 runs (3 to 8 atoms): 10 to 16 s each on 4 vCPUs (AMD EPYC, Intel Xeon).", "ωB97X-D3(BJ) relaxations and vibrations, and single points in four functionals, in PySCF, 2 runs (5 to 8 atoms): 1,473 to 5,048 s each on 16 vCPUs (AMD EPYC).", "ωB97X-D3(BJ) relaxations and vibrations, and single points in four functionals, in PySCF (3 atoms): 40 s on 4 vCPUs (AMD EPYC).", "search for a reaction's path, with the learned potential OrbMol-v2, 2 runs (8 atoms): 235 to 266 s each on 16 vCPUs (AMD EPYC).", "ωB97X-D3(BJ) saddle search and vibrations, and single points in four functionals, in PySCF (8 atoms): 7,272 s on 8 vCPUs (AMD EPYC).", "CCSD(T) in a triple-zeta basis, and MP2 in that and a quadruple-zeta one, in PySCF, 2 runs (8 atoms): 10,899 to 13,030 s each on 32 vCPUs (AMD EPYC, Intel Xeon).", "CCSD(T) in a triple-zeta basis, and MP2 in that and a quadruple-zeta one, in PySCF (5 atoms): 1,259 s on 16 vCPUs (Intel Xeon).", "CCSD(T) in a triple-zeta basis, and MP2 in that and a quadruple-zeta one, in PySCF (3 atoms): 43 s on 4 vCPUs (AMD EPYC)."]}